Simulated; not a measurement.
{"material": "C2/m Ta₂Te₃(20-1) on R3m Sb₂TeSe₂(0001)", "family": "metals on semiconductors and insulators", "design": {"substrate": "Sb2TeSe2", "film": "Ta2Te3", "fit": 1}, "method": "One abrupt interface between two stoichiometric slabs in vacuum, at 0 K, with the film strained to the substrate. Indices are on the axes of each space group's standard setting. Each crystal was relaxed beforehand in r²SCAN+rVV10 in VASP. The learned potential PET-MAD ranked its faces and endings, and with D3 chose the arrangement, and but for magnetic metals and some other magnets set the film's thinning and inner displacements and each slab's far face, which DFT holds as they are. r²SCAN+rVV10 in our DFT code (PAW, 480 eV, dipole correction) relaxed up to 6 Å on each side of the interface, and the same atoms of each slab alone, for up to three pairs of endings. The values are those of the pair with the highest work of separation less the cost of its two cuts, which is the potential's less what the bare slabs gain in DFT. Band edges are those of the unstrained bulk crystals in HSE06, plus any spin–orbit shift, lined up by the atoms' potentials in each slab's middle, and followed to the interface along any field there. The spin–orbit shifts of Sb₂TeSe₂ are HSE06's own, on that build. They're how far the whole zone's edges move, against the mean potential, when the coupling is turned on. A bare slab's levels follow its field only until a band edge reaches the Fermi level, but the dipole follows it all the way, as the joined cell's levels do.", "check_against_measurements": {"summary": "The barriers were compared with published measurements on 249 pairs, whatever face was measured and with a pair's two barriers related by its measured gap, and were 0.45 eV off for electrons and 0.53 for holes (root mean square), with the largest misses on wide gaps. Their differences between two substrates under one metal beat predicting none, though for electrons only narrowly without the gaps of over 5 eV, but those between two metals on one substrate didn't: they were 0.44 eV off against 0.38, though 70% of those measured at 0.2 eV or more had the right sign. The works were compared with those of 62 pairs, mostly from liquid drops on ceramics or glass and then raised by 28% (the median by which the solid metals' calculated surface energies exceed their liquids' measured surface tensions), and were 0.76 J/m² too high on average, most of all on nitrides, SiC and diamond, and their differences were worse than predicting none (1.04 against 0.54 J/m²). The dipole is unchecked. Where two metals' barriers were calculated to differ by 0.65 eV or more, the measured difference was typically a third of that, so a ranking of metals is the calculation's, and may not hold in real contacts. The 25 electron barriers that were calculated at 0.6 eV or less, with 1.5 eV or more for holes, were 0.5 eV too low on average. About a fifth of the library was added after this comparison: most of its magnets, ordered alloys and semimetals, every crystal of over 24 atoms, and those with Pr, Nd or a noble gas. Eleven electron barriers with those metals, seven of them Cr's, were then 0.77 eV off, or 0.43 without Cr on BN, which was 2.2 eV too low. Three more were stopped unfinished.", "properties": {"electron barrier": {"bar": "missed, with an error in a change of substrate of 0.63 eV, against a bar of 0.40 and 1.31 for predicting no change", "least_change_taken_as_resolved": "0.65 eV"}, "hole barrier": {"bar": "missed, with an error in a change of substrate of 0.80 eV, against a bar of 0.40 and 1.71 for predicting no change", "least_change_taken_as_resolved": "0.8 eV"}}, "failed": {"a barrier's change between two metals on one substrate": "an error of 0.44 eV, against a bar of 0.40 and 0.38 for predicting no change", "work of separation": "an error in a change of 1.04 J/m², against a bar of 0.45 and 0.54 for predicting no change"}}, "known_limit": "Against measurements of liquid metals on crystals with a gap, this method's works of separation did worse than predicting no change. They are those of ideal, clean faces, and can be many times the measured ones, above all on diamond, SiC and nitrides. Our DFT code often warns that a k-mesh, which is shifted off Γ, lacks the crystal's symmetry. For 107 bulk crystals with that warning, the HSE06 gaps were within 0.1 eV of VASP's. Its effect on the slabs is untested.", "warnings": ["Nothing tests how far the two crystals would react in time, or whether this interface could be grown. Other faces, endings or oxygen contents can give very different values."], "caution": "Some of these results are doubtful; see the notes after them.", "substrate": {"formula": "Sb2TeSe2", "space_group": "R3m", "lattice_lengths_A": [4.113, 4.113, 29.757], "face": "(0001)", "cells_in_the_ending": 1, "outer_planes_before_relaxing": "Te, Sb at 1.8 Å", "on_the_relaxed_bare_face": "each element's outermost atom lies at a depth of 0.0 Å for Te, 1.8 Å for Sb and 3.6 Å for Se", "hse06_gap_eV": 0.33, "r2scan_rvv10_gap_without_spin_orbit_coupling_eV": 0.57, "spin_orbit_coupling_included": true, "bare_ionisation_energy_eV": null, "bare_electron_affinity_eV": null}, "film": {"formula": "Ta2Te3", "space_group": "C2/m", "lattice_lengths_A": [14.65, 3.519, 12.299], "face": "(20-1)", "cells_in_the_ending": 1, "outer_planes_before_relaxing": "Te, Te₂ at 0.8 Å, Ta at 1.9 Å, Ta at 2.3 Å", "on_the_relaxed_bare_face": "each element's outermost atom lies at a depth of 0.0 Å for Te and 2.0 Å for Ta", "note": "The lattice lengths are the unstrained crystal's, and the bare levels the strained film's.", "bare_work_function_eV": 4.84}, "fit": "4 cells of Ta₂Te₃(20-1) on 10 of Sb₂TeSe₂(0001), with [010] along [10-10], in 146.5 Å² and 230 atoms; the film is strained by +1.2% and +0.1% in the plane and −0.7% along its normal", "values": {"electron_barrier_eV": -0.04, "hole_barrier_eV": 0.37, "work_of_separation_J_per_m2": 0.27, "shortest_distance_across_A": 3.51, "interface_dipole_eV": 0.27}, "standard_errors": {"electron_barrier_eV": 0.07, "hole_barrier_eV": 0.07, "interface_dipole_eV": 0.07}, "definitions": {"electron_barrier_eV": "The substrate's conduction edge less the Fermi level.", "hole_barrier_eV": "The Fermi level less the substrate's valence edge.", "work_of_separation_J_per_m2": "The energy to part the interface into two relaxed slabs, with the film still strained.", "shortest_distance_across_A": "The shortest distance between an atom of the substrate and one of the film.", "interface_dipole_eV": "How far joining raises the film's levels against the substrate's, from where a common vacuum level puts them.", "standard_errors": "Rough allowances for tied endings, a field in a slab, charge in r²SCAN's bands or a semimetal's gap on the k-mesh. They aren't statistical, and leave out the method's own error."}, "search": ["the learned potential PET-MAD, with D3's dispersion, relaxed 32 placings, and has a work of separation of 0.28 J/m² for this one", "Sb₂TeSe₂ ends, before relaxing and in one cell of its face, in Te, Sb at 1.8 Å", "Ta₂Te₃ ends, before relaxing and in one cell of its face, in Te, Te₂ at 0.8 Å, Ta at 1.9 Å, Ta at 2.3 Å"], "other_endings": [], "bonding": "shortest distance across 3.51 Å (Te–Te, the film's atom first); contacts within 1.17 times their covalent radii and 0.7 Å of both atoms' shortest: none", "structure": {"cell_A": [[0.0, 7.125, 0.0], [-20.567, 0.0, 0.0], [0.0, 0.0, 56.0]], "symbols": "Se Sb Se Sb Te Se Sb Se Sb Te Se Sb Se Sb Te Se Sb Se Sb Te Se Sb Se Sb Te Se Sb Se Sb Te Se Sb Se Sb Te Se Sb Se Sb Te Se Sb Se Sb Te Se Sb Se Sb Te Se Sb Se Sb Te Se Sb Se Sb Te Se Sb Se Sb Te Se Sb Se Sb Te Se Sb Se Sb Te Se Sb Se Sb Te Se Sb Se Sb Te Se Sb Se Sb Te Se Sb Se Sb Te Se Sb Se Sb Te Se Sb Se Sb Te Se Sb Se Sb Te Se Sb Se Sb Te Se Sb Se Sb Te Se Sb Se Sb Te Se Sb Se Sb Te Se Sb Se Sb Te Se Sb Se Sb Te Se Sb Se Sb Te Se Sb Se Sb Te Te Te Te Ta Ta Ta Ta Te Te Te Te Te Te Ta Ta Ta Ta Te Te Te Te Te Te Ta Ta Ta Ta Te Te Te Te Te Te Ta Ta Ta Ta Te Te Te Te Te Te Ta Ta Ta Ta Te Te Te Te Te Te Ta Ta Ta Ta Te Te Te Te Te Te Ta Ta Ta Ta Te Te Te Te Te Te Ta Ta Ta Ta Te Te Te", "substrate_atoms": 150, "positions_from_the_learned_potential_A": [[-16.45, 2.37, 6.94], [-14.39, 3.56, 8.44], [-14.39, 1.19, 10.27], [-16.45, 2.37, 12.12], [-16.45, 0.0, 13.89], [-14.4, 1.19, 16.88], [-16.45, 2.37, 18.38], [-16.45, 0.0, 20.19], [-14.4, 1.19, 22.04], [-16.45, 2.37, 23.81], [-16.45, 0.0, 26.8], [-14.4, 1.19, 28.3], [-16.47, 2.37, 30.11], [-12.34, 7.11, 31.96], [-14.44, 1.15, 33.69], [-18.51, 5.94, 6.94], [-16.45, 7.12, 8.44], [-16.45, 4.75, 10.27], [-18.51, 5.94, 12.12], [-18.51, 3.56, 13.89], [-16.45, 4.75, 16.88], [-18.51, 5.94, 18.38], [-18.51, 3.56, 20.19], [-16.45, 4.75, 22.04], [-18.51, 5.94, 23.81], [-18.51, 3.56, 26.8], [-16.45, 4.75, 28.3], [-18.53, 5.92, 30.1], [-14.42, 3.54, 31.95], [-16.44, 4.76, 33.76], [-12.34, 2.37, 6.94], [-10.28, 3.56, 8.44], [-10.28, 1.19, 10.27], [-12.34, 2.37, 12.12], [-12.34, 0.0, 13.89], [-10.28, 1.19, 16.88], [-12.34, 2.37, 18.38], [-12.34, 0.0, 20.19], [-10.28, 1.19, 22.04], [-12.34, 2.37, 23.81], [-12.34, 0.0, 26.8], [-10.28, 1.19, 28.3], [-12.34, 2.37, 30.1], [-8.23, 0.0, 32.03], [-10.31, 1.19, 33.76], [-14.39, 5.94, 6.94], [-12.34, 7.12, 8.44], [-12.33, 4.75, 10.27], [-14.4, 5.94, 12.12], [-14.4, 3.56, 13.89], [-12.34, 4.75, 16.88], [-14.4, 5.94, 18.38], [-14.4, 3.56, 20.19], [-12.34, 4.75, 22.04], [-14.4, 5.94, 23.81], [-14.4, 3.56, 26.8], [-12.34, 4.75, 28.3], [-14.4, 5.93, 30.1], [-10.26, 3.53, 31.95], [-12.31, 4.7, 33.64], [-8.22, 2.37, 6.94], [-6.17, 3.56, 8.44], [-6.16, 1.19, 10.27], [-8.23, 2.37, 12.12], [-8.23, 0.0, 13.89], [-6.17, 1.19, 16.88], [-8.23, 2.37, 18.38], [-8.23, 0.0, 20.19], [-6.17, 1.19, 22.04], [-8.23, 2.37, 23.81], [-8.23, 0.0, 26.8], [-6.17, 1.19, 28.3], [-8.21, 2.35, 30.09], [-4.13, 0.02, 31.96], [-6.15, 1.19, 33.76], [-10.28, 5.94, 6.94], [-8.22, 7.12, 8.44], [-8.22, 4.75, 10.27], [-10.28, 5.94, 12.12], [-10.28, 3.56, 13.89], [-8.23, 4.75, 16.88], [-10.28, 5.94, 18.38], [-10.28, 3.56, 20.19], [-8.23, 4.75, 22.04], [-10.28, 5.94, 23.81], [-10.28, 3.56, 26.8], [-8.23, 4.75, 28.3], [-10.28, 5.94, 30.12], [-6.18, 3.58, 32.0], [-8.24, 4.74, 33.76], [-4.11, 2.37, 6.94], [-2.05, 3.56, 8.44], [-2.05, 1.19, 10.27], [-4.11, 2.37, 12.12], [-4.11, 0.0, 13.89], [-2.06, 1.19, 16.88], [-4.11, 2.37, 18.38], [-4.11, 0.0, 20.19], [-2.06, 1.19, 22.04], [-4.11, 2.37, 23.81], [-4.11, 0.0, 26.8], [-2.06, 1.19, 28.3], [-4.12, 2.39, 30.1], [-20.56, 0.01, 31.97], [-2.04, 1.25, 33.67], [-6.17, 5.94, 6.94], [-4.11, 7.12, 8.44], [-4.11, 4.75, 10.27], [-6.17, 5.94, 12.12], [-6.17, 3.56, 13.89], [-4.11, 4.75, 16.88], [-6.17, 5.94, 18.38], [-6.17, 3.56, 20.19], [-4.11, 4.75, 22.04], [-6.17, 5.94, 23.81], [-6.17, 3.56, 26.8], [-4.11, 4.75, 28.3], [-6.17, 5.94, 30.12], [-2.06, 3.59, 31.95], [-4.13, 4.79, 33.71], [-20.56, 2.37, 6.94], [-18.51, 3.56, 8.44], [-18.51, 1.19, 10.27], [-20.57, 2.37, 12.12], [-20.57, 0.0, 13.89], [-18.51, 1.19, 16.88], [-0.0, 2.37, 18.38], [-20.57, 0.0, 20.19], [-18.51, 1.19, 22.04], [-20.57, 2.37, 23.81], [-20.57, 0.0, 26.8], [-18.51, 1.19, 28.3], [-20.56, 2.39, 30.12], [-16.48, 7.11, 31.98], [-18.51, 1.17, 33.76], [-2.05, 5.94, 6.94], [-20.56, 7.12, 8.44], [-20.56, 4.75, 10.27], [-2.06, 5.94, 12.12], [-2.06, 3.56, 13.89], [-20.57, 4.75, 16.88], [-2.06, 5.94, 18.38], [-2.06, 3.56, 20.19], [-20.57, 4.75, 22.04], [-2.06, 5.94, 23.81], [-2.06, 3.56, 26.8], [-0.0, 4.75, 28.3], [-2.05, 5.97, 30.1], [-18.52, 3.56, 32.03], [-0.04, 4.76, 33.74], [-6.43, 3.51, 49.06], [-9.72, 1.73, 48.3], [-2.85, 1.73, 48.23], [-5.47, 1.73, 47.13], [-8.04, 3.51, 46.77], [-0.69, 1.73, 46.41], [-3.26, 3.51, 46.1], [-5.87, 3.51, 45.01], [-9.29, 1.73, 44.87], [-2.33, 1.73, 44.17], [-6.81, 1.78, 41.76], [-20.45, 1.77, 41.05], [-3.27, 3.53, 40.94], [-5.88, 3.55, 39.83], [-8.44, 1.84, 39.52], [-1.1, 3.59, 39.17], [-3.68, 1.75, 38.81], [-6.29, 1.78, 37.7], [-9.76, 3.56, 37.63], [-2.7, 3.53, 36.9], [-16.71, 5.29, 49.06], [-20.0, 3.51, 48.3], [-13.13, 3.51, 48.23], [-15.75, 3.52, 47.13], [-18.32, 5.29, 46.77], [-10.98, 3.51, 46.41], [-13.54, 5.29, 46.1], [-16.15, 5.3, 45.01], [-19.57, 3.51, 44.87], [-12.62, 3.51, 44.17], [-17.09, 3.56, 41.76], [-10.17, 3.57, 41.07], [-13.57, 5.35, 40.96], [-16.17, 5.34, 39.81], [-18.72, 3.5, 39.52], [-11.38, 5.4, 39.19], [-13.97, 3.56, 38.85], [-16.57, 3.55, 37.69], [-19.94, 5.34, 37.65], [-13.05, 5.39, 36.96], [-6.43, 7.07, 49.06], [-9.72, 5.29, 48.3], [-2.85, 5.29, 48.23], [-5.47, 5.3, 47.13], [-8.04, 7.07, 46.77], [-0.69, 5.29, 46.41], [-3.26, 7.07, 46.1], [-5.87, 7.08, 45.01], [-9.29, 5.29, 44.87], [-2.33, 5.3, 44.17], [-6.81, 5.34, 41.76], [-20.38, 5.33, 41.06], [-3.28, 7.09, 40.94], [-5.89, 7.11, 39.82], [-8.44, 5.27, 39.52], [-1.1, 7.06, 39.17], [-3.69, 5.3, 38.82], [-6.3, 5.33, 37.68], [-9.66, 7.12, 37.64], [-2.75, 7.07, 36.91], [-16.71, 1.73, 49.06], [-20.0, 7.07, 48.3], [-13.13, 7.08, 48.23], [-15.75, 7.08, 47.13], [-18.32, 1.73, 46.77], [-10.98, 7.07, 46.41], [-13.54, 1.73, 46.1], [-16.15, 1.73, 45.01], [-19.57, 7.07, 44.87], [-12.62, 7.08, 44.17], [-17.09, 7.12, 41.76], [-10.08, 7.12, 41.08], [-13.55, 1.79, 40.98], [-16.16, 1.78, 39.83], [-18.73, 0.04, 39.52], [-11.38, 1.73, 39.2], [-13.97, 0.03, 38.86], [-16.58, 0.01, 37.68], [-20.03, 1.77, 37.62], [-12.96, 1.81, 36.93]], "relaxed_positions_A": [[-16.45, 2.37, 6.94], [-14.39, 3.56, 8.44], [-14.39, 1.19, 10.27], [-16.45, 2.37, 12.12], [-16.45, 0.0, 13.89], [-14.4, 1.19, 16.88], [-16.45, 2.37, 18.38], [-16.45, 0.0, 20.19], [-14.4, 1.19, 22.04], [-16.45, 2.37, 23.81], [-16.45, 0.0, 26.8], [-14.4, 1.19, 28.3], [-16.46, 2.37, 30.13], [-12.33, 7.1, 31.96], [-14.43, 1.14, 33.71], [-18.51, 5.94, 6.94], [-16.45, 7.12, 8.44], [-16.45, 4.75, 10.27], [-18.51, 5.94, 12.12], [-18.51, 3.56, 13.89], [-16.45, 4.75, 16.88], [-18.51, 5.94, 18.38], [-18.51, 3.56, 20.19], [-16.45, 4.75, 22.04], [-18.51, 5.94, 23.81], [-18.51, 3.56, 26.8], [-16.45, 4.75, 28.3], [-18.53, 5.91, 30.12], [-14.41, 3.53, 31.94], [-16.43, 4.74, 33.76], [-12.34, 2.37, 6.94], [-10.28, 3.56, 8.44], [-10.28, 1.19, 10.27], [-12.34, 2.37, 12.12], [-12.34, 0.0, 13.89], [-10.28, 1.19, 16.88], [-12.34, 2.37, 18.38], [-12.34, 0.0, 20.19], [-10.28, 1.19, 22.04], [-12.34, 2.37, 23.81], [-12.34, 0.0, 26.8], [-10.28, 1.19, 28.3], [-12.34, 2.36, 30.13], [-8.23, -0.02, 32.02], [-10.3, 1.17, 33.77], [-14.39, 5.94, 6.94], [-12.34, 7.12, 8.44], [-12.33, 4.75, 10.27], [-14.4, 5.94, 12.12], [-14.4, 3.56, 13.89], [-12.34, 4.75, 16.88], [-14.4, 5.94, 18.38], [-14.4, 3.56, 20.19], [-12.34, 4.75, 22.04], [-14.4, 5.94, 23.81], [-14.4, 3.56, 26.8], [-12.34, 4.75, 28.3], [-14.4, 5.92, 30.13], [-10.26, 3.52, 31.94], [-12.3, 4.68, 33.67], [-8.22, 2.37, 6.94], [-6.17, 3.56, 8.44], [-6.16, 1.19, 10.27], [-8.23, 2.37, 12.12], [-8.23, 0.0, 13.89], [-6.17, 1.19, 16.88], [-8.23, 2.37, 18.38], [-8.23, 0.0, 20.19], [-6.17, 1.19, 22.04], [-8.23, 2.37, 23.81], [-8.23, 0.0, 26.8], [-6.17, 1.19, 28.3], [-8.21, 2.35, 30.11], [-4.12, 0.01, 31.95], [-6.15, 1.17, 33.76], [-10.28, 5.94, 6.94], [-8.22, 7.12, 8.44], [-8.22, 4.75, 10.27], [-10.28, 5.94, 12.12], [-10.28, 3.56, 13.89], [-8.23, 4.75, 16.88], [-10.28, 5.94, 18.38], [-10.28, 3.56, 20.19], [-8.23, 4.75, 22.04], [-10.28, 5.94, 23.81], [-10.28, 3.56, 26.8], [-8.23, 4.75, 28.3], [-10.28, 5.93, 30.13], [-6.18, 3.57, 31.98], [-8.24, 4.72, 33.77], [-4.11, 2.37, 6.94], [-2.05, 3.56, 8.44], [-2.05, 1.19, 10.27], [-4.11, 2.37, 12.12], [-4.11, 0.0, 13.89], [-2.06, 1.19, 16.88], [-4.11, 2.37, 18.38], [-4.11, 0.0, 20.19], [-2.06, 1.19, 22.04], [-4.11, 2.37, 23.81], [-4.11, 0.0, 26.8], [-2.06, 1.19, 28.3], [-4.12, 2.38, 30.12], [-20.55, -0.0, 31.96], [-2.04, 1.22, 33.69], [-6.17, 5.94, 6.94], [-4.11, 7.12, 8.44], [-4.11, 4.75, 10.27], [-6.17, 5.94, 12.12], [-6.17, 3.56, 13.89], [-4.11, 4.75, 16.88], [-6.17, 5.94, 18.38], [-6.17, 3.56, 20.19], [-4.11, 4.75, 22.04], [-6.17, 5.94, 23.81], [-6.17, 3.56, 26.8], [-4.11, 4.75, 28.3], [-6.17, 5.93, 30.14], [-2.05, 3.58, 31.95], [-4.13, 4.76, 33.72], [-20.56, 2.37, 6.94], [-18.51, 3.56, 8.44], [-18.51, 1.19, 10.27], [-20.57, 2.37, 12.12], [-20.57, 0.0, 13.89], [-18.51, 1.19, 16.88], [0.0, 2.37, 18.38], [-20.57, 0.0, 20.19], [-18.51, 1.19, 22.04], [-20.57, 2.37, 23.81], [-20.57, 0.0, 26.8], [-18.51, 1.19, 28.3], [-20.56, 2.37, 30.14], [-16.47, 7.11, 31.98], [-18.51, 1.16, 33.77], [-2.05, 5.94, 6.94], [-20.56, 7.12, 8.44], [-20.56, 4.75, 10.27], [-2.06, 5.94, 12.12], [-2.06, 3.56, 13.89], [-20.57, 4.75, 16.88], [-2.06, 5.94, 18.38], [-2.06, 3.56, 20.19], [-20.57, 4.75, 22.04], [-2.06, 5.94, 23.81], [-2.06, 3.56, 26.8], [0.0, 4.75, 28.3], [-2.05, 5.96, 30.11], [-18.52, 3.55, 32.01], [-0.02, 4.74, 33.76], [-6.41, 3.52, 49.07], [-9.7, 1.73, 48.31], [-2.83, 1.74, 48.24], [-5.45, 1.74, 47.14], [-8.01, 3.51, 46.78], [-0.67, 1.73, 46.42], [-3.24, 3.51, 46.11], [-5.85, 3.52, 45.02], [-9.27, 1.73, 44.89], [-2.31, 1.74, 44.18], [-6.79, 1.78, 41.78], [-20.4, 1.77, 41.07], [-3.26, 3.53, 41.02], [-5.9, 3.56, 39.81], [-8.41, 1.8, 39.54], [-1.13, 3.57, 39.22], [-3.66, 1.76, 38.91], [-6.31, 1.78, 37.7], [-9.76, 3.57, 37.68], [-2.73, 3.53, 36.97], [-16.69, 5.3, 49.07], [-19.98, 3.51, 48.31], [-13.11, 3.52, 48.24], [-15.73, 3.52, 47.14], [-18.3, 5.29, 46.78], [-10.96, 3.51, 46.42], [-13.52, 5.29, 46.11], [-16.13, 5.3, 45.02], [-19.55, 3.51, 44.89], [-12.6, 3.52, 44.18], [-17.07, 3.56, 41.78], [-10.11, 3.57, 41.08], [-13.56, 5.35, 41.05], [-16.19, 5.34, 39.8], [-18.69, 3.53, 39.54], [-11.43, 5.37, 39.24], [-13.95, 3.57, 38.95], [-16.58, 3.55, 37.69], [-19.99, 5.33, 37.68], [-13.08, 5.37, 37.02], [-6.41, 7.08, 49.07], [-9.7, 5.29, 48.31], [-2.83, 5.3, 48.24], [-5.45, 5.3, 47.14], [-8.01, 7.08, 46.78], [-0.67, 5.29, 46.42], [-3.24, 7.08, 46.11], [-5.85, 7.08, 45.02], [-9.27, 5.29, 44.89], [-2.31, 5.3, 44.18], [-6.79, 5.34, 41.78], [-20.36, 5.33, 41.08], [-3.27, 7.1, 41.02], [-5.9, 7.12, 39.81], [-8.41, 5.32, 39.54], [-1.13, 7.09, 39.22], [-3.66, 5.31, 38.93], [-6.31, 5.34, 37.69], [-9.72, 7.12, 37.69], [-2.77, 7.08, 36.98], [-16.69, 1.73, 49.07], [-19.98, 7.08, 48.31], [-13.11, 7.08, 48.24], [-15.73, 7.08, 47.14], [-18.3, 1.73, 46.78], [-10.96, 7.07, 46.42], [-13.52, 1.73, 46.11], [-16.13, 1.74, 45.02], [-19.55, 7.08, 44.89], [-12.6, 7.08, 44.18], [-17.07, 7.12, 41.78], [-10.08, 7.12, 41.09], [-13.55, 1.79, 41.06], [-16.19, 1.78, 39.8], [-18.69, 0.02, 39.54], [-11.42, 1.77, 39.25], [-13.95, 0.02, 38.96], [-16.58, -0.0, 37.68], [-20.03, 1.77, 37.67], [-13.01, 1.8, 37.0]], "largest_force_eV_per_A": 0.042}, "notes_on_the_results": {"warnings": ["The slab of Sb₂TeSe₂ carries a field, by which its levels are put 0.44 eV lower at the interface than in its middle. The values are less sure for that.", "In the slab of Sb₂TeSe₂, the elements' potentials have shifted from the bulk's by amounts that differ by 0.32 eV, and their mean places its edges.", "Alone, the slab of Sb₂TeSe₂ has states deep in its gap, as a face that isn't fully reconstructed does. Its bare levels, the dipole and the work may therefore be far from a real surface's, and so may the line-up where the crystals hardly bond.", "Spin–orbit coupling may close or invert Sb₂TeSe₂'s gap, so its edges may be out by a few tenths of an eV.", "A negative barrier's size isn't reliable, since the edges were corrected after the charge had settled, and the k-mesh misses the band's extremum. It means that there is little or no barrier, and that the other is about the gap.", "The comparison with measurements had no search of the whole zone, and took every spin–orbit shift from r²SCAN, so it doesn't test how the edges of Sb₂TeSe₂ are found here."], "why_null": "Values of bare_ionisation_energy_eV and bare_electron_affinity_eV that aren't known to be sound are left out."}, "run_times": ["structure search with the learned potential PET-MAD and D3 (230 atoms): 259 s on 16 vCPUs (AMD EPYC).", "r²SCAN+rVV10 potentials and edges of a bulk crystal in our DFT code (5 atoms): 6 s on 16 vCPUs (AMD EPYC).", "HSE06 band edges of a bulk crystal in our DFT code (5 atoms): 21 s on 16 vCPUs (Intel Xeon).", "r²SCAN+rVV10 relaxation of a slab in our DFT code, 3 runs (80 to 230 atoms): 195 to 2,113 s each on 16 vCPUs (Intel Xeon).", "r²SCAN+rVV10 single point of a slab in our DFT code (230 atoms): 531 s on 60 vCPUs (Intel Xeon).", "r²SCAN+rVV10 single point of a slab in our DFT code, 2 runs (80 to 150 atoms): 130 to 846 s each on 16 vCPUs (Intel Xeon).", "HSE06 band edges of Sb₂TeSe₂, at listed points and over the zone, in our DFT code (5 atoms): 22 s on 16 vCPUs (Intel Xeon).", "HSE06 band edges of Sb₂TeSe₂ over the zone, without and with spin–orbit coupling, each started from r²SCAN, in our DFT code (5 atoms): 251 s on 16 vCPUs (Intel Xeon)."]}